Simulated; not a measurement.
{"series": "added HF, on bare β-Si₃N₄(10-10)", "what_changes": "the coverage", "about": "These values are gathered from the members' own records, and the series may have further members that aren't given here. A pair of members is compared in the methods that have both. The methods disagree on it if two put it in opposite orders, each by more than any stated margin, and it's otherwise too close to tell if one is within that margin. Signs are counted likewise. A percentage is null where the mean size is within the margin. Agreement between methods doesn't show that they're right.", "quantities": [{"quantity": "the mean energy of HF(g) → HF(surface, split or whole), in eV", "methods_and_checks": ["r²SCAN+rVV10, on the lowest structures that a search on learned potentials and DFT's relaxations found. A mean or a change counts from the starting surface. RPBE, rev-vdW-DF2 and HSE06 are single points on the r²SCAN+rVV10 structures and lattice, and of those only rev-vdW-DF2 has dispersion. The cell keeps the untreated lattice, so a modified layer can be strained. Energies have no zero-point, thermal or spin–orbit terms, and none is a barrier. These values haven't been checked against measurements."], "members": [{"member": "0.8 per nm², or 1/6 for each (1×1) cell of the unreconstructed face", "note": "Back bonds broken in the cell: 1. Added atoms that lie beneath a neighbour, other than H on N, O or a halogen: 0. Still whole: 0 of the 1 HF.", "r²SCAN+rVV10": -4.78, "RPBE": -4.13, "rev-vdW-DF2": -4.44, "HSE06": -4.63}, {"member": "1.5 per nm², or 1/3 for each (1×1) cell of the unreconstructed face", "note": "Back bonds broken in the cell: 3. Added atoms that lie beneath a neighbour, other than H on N, O or a halogen: 0. Still whole: 0 of the 2 HF.", "r²SCAN+rVV10": -4.9, "RPBE": -4.23, "rev-vdW-DF2": -4.54, "HSE06": -4.74}, {"member": "2.3 per nm², or 1/2 for each (1×1) cell of the unreconstructed face", "note": "Back bonds broken in the cell: 3. Added atoms that lie beneath a neighbour, other than H on N, O or a halogen: 0. Still whole: 0 of the 3 HF.", "r²SCAN+rVV10": -4.93, "RPBE": -4.28, "rev-vdW-DF2": -4.58, "HSE06": -4.79}, {"member": "3.0 per nm², or 2/3 for each (1×1) cell of the unreconstructed face", "note": "Back bonds broken in the cell: 3. Added atoms that lie beneath a neighbour, other than H on N, O or a halogen: 0. Still whole: 0 of the 4 HF.", "r²SCAN+rVV10": -4.84, "RPBE": -4.19, "rev-vdW-DF2": -4.5, "HSE06": -4.68}, {"member": "4.5 per nm², or 1 for each (1×1) cell of the unreconstructed face", "note": "Back bonds broken in the cell: 3. Added atoms that lie beneath a neighbour, other than H on N, O or a halogen: 0. Still whole: 0 of the 6 HF.", "r²SCAN+rVV10": -4.7, "RPBE": -4.05, "rev-vdW-DF2": -4.36, "HSE06": -4.53}, {"member": "6.8 per nm², or 3/2 for each (1×1) cell of the unreconstructed face", "note": "Back bonds broken in the cell: 6. Added atoms that lie beneath a neighbour, other than H on N, O or a halogen: 1. Atoms other than H, N, O, S and halogens that lie over 1.2 Å from the starting places that they best match: 1 Si (up to 1.8 Å; 1 lifted by over 1.5 Å, and at most 1.7). Still whole: 0 of the 9 HF. Formed, and still on the surface: 1 NH₃.", "r²SCAN+rVV10": -3.46, "RPBE": -2.87, "rev-vdW-DF2": -3.19, "HSE06": -3.25}], "agreement": {"margin": 0.03, "all methods": {"on_each_member's_sign": {"agree": 6, "disagree": 0}, "on_each_pair's_order": {"agree": 14, "disagree": 0, "too_close_to_tell": 1}}, "RPBE against r²SCAN+rVV10": {"on_each_member's_sign": {"agree": 6, "disagree": 0}, "on_each_pair's_order": {"agree": 14, "disagree": 0, "too_close_to_tell": 1}, "mean_difference": 0.643, "mean_absolute_difference_as_percent_of_the_mean_size": 14.0, "mean_absolute_difference_in_changes_between_members_as_percent_of_their_mean_size": 5.0}, "rev-vdW-DF2 against r²SCAN+rVV10": {"on_each_member's_sign": {"agree": 6, "disagree": 0}, "on_each_pair's_order": {"agree": 14, "disagree": 0, "too_close_to_tell": 1}, "mean_difference": 0.333, "mean_absolute_difference_as_percent_of_the_mean_size": 7.2, "mean_absolute_difference_in_changes_between_members_as_percent_of_their_mean_size": 6.0}, "HSE06 against r²SCAN+rVV10": {"on_each_member's_sign": {"agree": 6, "disagree": 0}, "on_each_pair's_order": {"agree": 14, "disagree": 0, "too_close_to_tell": 1}, "mean_difference": 0.165, "mean_absolute_difference_as_percent_of_the_mean_size": 3.6, "mean_absolute_difference_in_changes_between_members_as_percent_of_their_mean_size": 5.1}}}, {"quantity": "the rise of the vacuum level over the slab's inside, in eV", "methods_and_checks": ["r²SCAN+rVV10, on the lowest structures that a search on learned potentials and DFT's relaxations found. A mean or a change counts from the starting surface. RPBE, rev-vdW-DF2 and HSE06 are single points on the r²SCAN+rVV10 structures and lattice, and of those only rev-vdW-DF2 has dispersion. The cell keeps the untreated lattice, so a modified layer can be strained. Energies have no zero-point, thermal or spin–orbit terms, and none is a barrier. These values haven't been checked against measurements. A rebuilt layer's shift of levels depends on the structure that its search ended in, which all the methods share. In 76 such layers a second search moved it by a mean 22% (0.24 eV) in r²SCAN+rVV10, and by up to 2 eV, with a change of sign. It moved 78 plain overlayers' shifts by a mean 4%, and seven of those by 0.05 to 0.5 eV."], "members": [{"member": "0.8 per nm², or 1/6 for each (1×1) cell of the unreconstructed face", "r²SCAN+rVV10": -0.09, "RPBE": -0.08, "rev-vdW-DF2": -0.09, "HSE06": -0.09}, {"member": "1.5 per nm², or 1/3 for each (1×1) cell of the unreconstructed face", "r²SCAN+rVV10": -0.33, "RPBE": -0.3, "rev-vdW-DF2": -0.31, "HSE06": -0.33}, {"member": "2.3 per nm², or 1/2 for each (1×1) cell of the unreconstructed face", "r²SCAN+rVV10": -0.29, "RPBE": -0.25, "rev-vdW-DF2": -0.27, "HSE06": -0.28}, {"member": "3.0 per nm², or 2/3 for each (1×1) cell of the unreconstructed face", "r²SCAN+rVV10": -0.28, "RPBE": -0.24, "rev-vdW-DF2": -0.27, "HSE06": -0.26}, {"member": "4.5 per nm², or 1 for each (1×1) cell of the unreconstructed face", "r²SCAN+rVV10": -0.36, "RPBE": -0.3, "rev-vdW-DF2": -0.36, "HSE06": -0.33}, {"member": "6.8 per nm², or 3/2 for each (1×1) cell of the unreconstructed face", "r²SCAN+rVV10": -0.64, "RPBE": -0.56, "rev-vdW-DF2": -0.63, "HSE06": -0.59}], "agreement": {"margin": 0.03, "all methods": {"on_each_member's_sign": {"agree": 6, "disagree": 0}, "on_each_pair's_order": {"agree": 13, "disagree": 0, "too_close_to_tell": 2}}, "RPBE against r²SCAN+rVV10": {"on_each_member's_sign": {"agree": 6, "disagree": 0}, "on_each_pair's_order": {"agree": 13, "disagree": 0, "too_close_to_tell": 2}, "mean_difference": 0.0433, "mean_absolute_difference_as_percent_of_the_mean_size": 13.1, "mean_absolute_difference_in_changes_between_members_as_percent_of_their_mean_size": 14.5}, "rev-vdW-DF2 against r²SCAN+rVV10": {"on_each_member's_sign": {"agree": 6, "disagree": 0}, "on_each_pair's_order": {"agree": 13, "disagree": 0, "too_close_to_tell": 2}, "mean_difference": 0.01, "mean_absolute_difference_as_percent_of_the_mean_size": 3.0, "mean_absolute_difference_in_changes_between_members_as_percent_of_their_mean_size": 5.3}, "HSE06 against r²SCAN+rVV10": {"on_each_member's_sign": {"agree": 6, "disagree": 0}, "on_each_pair's_order": {"agree": 13, "disagree": 0, "too_close_to_tell": 2}, "mean_difference": 0.0183, "mean_absolute_difference_as_percent_of_the_mean_size": 5.5, "mean_absolute_difference_in_changes_between_members_as_percent_of_their_mean_size": 11.6}}}, {"quantity": "the energy to take off NH₃(g), in eV", "methods_and_checks": ["r²SCAN+rVV10. Each value is one local removal from the lowest structure that a search found, with ligands from within 5 Å. What stays behind was only relaxed, so a value is an upper bound, and can jump by several eV between members with the atom that was within reach and how well its hole heals. All the methods share those structures, so their agreement doesn't make such a jump a trend in etching. None has been checked against a measurement. RPBE, rev-vdW-DF2 and HSE06 are single points on the r²SCAN+rVV10 structures and lattice, and of those only rev-vdW-DF2 has dispersion. The cell keeps the untreated lattice, so a modified layer can be strained. Energies have no zero-point, thermal or spin–orbit terms, and none is a barrier."], "members": [{"member": "4.5 per nm², or 1 for each (1×1) cell of the unreconstructed face", "note": "Bonds cut: 2 Si–N and 2 N–H. It had 1 of its 3 ligands, and took 2 from other atoms.", "r²SCAN+rVV10": 6.95, "RPBE": 5.61, "rev-vdW-DF2": 6.47, "HSE06": 6.77}, {"member": "6.8 per nm², or 3/2 for each (1×1) cell of the unreconstructed face", "note": "Bonds cut: none. It had 3 of its 3 ligands already.", "r²SCAN+rVV10": 0.58, "RPBE": 0.23, "rev-vdW-DF2": 0.55, "HSE06": 0.39}], "agreement": {"margin": 0.03, "all methods": {"on_each_member's_sign": {"agree": 2, "disagree": 0}, "on_each_pair's_order": {"agree": 1, "disagree": 0}}, "RPBE against r²SCAN+rVV10": {"on_each_member's_sign": {"agree": 2, "disagree": 0}, "on_each_pair's_order": {"agree": 1, "disagree": 0}, "mean_difference": -0.845, "mean_absolute_difference_as_percent_of_the_mean_size": 22.4, "mean_absolute_difference_in_changes_between_members_as_percent_of_their_mean_size": 15.5}, "rev-vdW-DF2 against r²SCAN+rVV10": {"on_each_member's_sign": {"agree": 2, "disagree": 0}, "on_each_pair's_order": {"agree": 1, "disagree": 0}, "mean_difference": -0.255, "mean_absolute_difference_as_percent_of_the_mean_size": 6.8, "mean_absolute_difference_in_changes_between_members_as_percent_of_their_mean_size": 7.1}, "HSE06 against r²SCAN+rVV10": {"on_each_member's_sign": {"agree": 2, "disagree": 0}, "on_each_pair's_order": {"agree": 1, "disagree": 0}, "mean_difference": -0.185, "mean_absolute_difference_as_percent_of_the_mean_size": 4.9, "mean_absolute_difference_in_changes_between_members_as_percent_of_their_mean_size": 0.2}}}]}